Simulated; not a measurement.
{"title": "Ge (adatom) + Ga (top layer) → Ge (top layer) + Ga (adatom), on GaN(10-10)", "sort": "incorporation of an adatom", "process": "epitaxy on GaN from the vapour, or its doping, pretreatment or contamination", "equation": "Ge (adatom) + Ga (top layer) → Ge (top layer) + Ga (adatom)", "surface": "GaN(10-10): the unreconstructed m-plane. It is clean.", "series": [{"series": "incorporation of an adatom, as the dopant changes (its sublattice: cation sites; crystal: GaN; face: (10-10); cover: none)", "what_changes": "the dopant", "here": "Ge"}, {"series": "incorporation of an adatom, as the crystal changes (dopant: Ge; its sublattice: cation sites; face: (10-10); cover: none)", "what_changes": "the crystal", "here": "GaN"}, {"series": "incorporation of an adatom, as the face changes (dopant: Ge; its sublattice: cation sites; crystal: GaN; cover: none)", "what_changes": "the face", "here": "(10-10)"}], "method": {"slab": "The slab has 6 atomic layers, and was built at the bulk's r²SCAN+rVV10 lattice constants. Its lowest two layers are held, as is the underside's ending of H. The top's reconstruction and cover were chosen, and weren't tested against others. For this record DFT relaxed all but the 48 held atoms of the slab's 113 (Ga₄₈GeN₄₈H₁₆), in a periodic cell of 12.71 by 10.35 Å at 90° (1.32 nm²) that is 22.5 Å high.", "dft": "Plane-wave PAW DFT in our DFT code, with a cutoff of 510 eV (around which the plane waves fade out), a 2×2 mesh of k-points shifted from Γ by 0.5 and 0.5 of a step, Gaussian smearing of 0.02 eV and a dipole correction. Structures were converged on r²SCAN+rVV10's own forces, to 0.03 eV/Å unless a doubt says otherwise, by our optimiser, in which a learned potential only chooses the next point. Each energy is then a single point with a search for lower electronic states, magnetic ones included. The values in HSE06-D3(BJ), rev-vdW-DF2, RPBE and ωB97M-V are such single points on r²SCAN+rVV10's structures, and not those methods' own minima or saddles. RPBE has no dispersion term, so can put a state that dispersion binds, as it does a large adsorbed molecule, far too high.", "search": "Where a state's sites or forms were searched, that was done with the potential PET-MAD (PET-MAD-S 1.6, learned from r²SCAN without spin), with D3(BJ) added. DFT relaxed the lowest few, and its lowest is given, passing over any that were seen to have split or swapped atoms. A lower form may exist."}, "known_errors": ["This sort of energy hasn't been checked against measurements.", "On our structures, mostly of non-metals, VASP's single points repeated 133 of r²SCAN+rVV10's barriers to 0.008 eV on average (1% of their mean size), and 159 reaction energies to 0.012 eV (1%). A finer k-mesh moved such values by under 0.01 eV on average (under 1%), and by 0.17 eV at most.", "Energies are electronic ones, extrapolated to no smearing, with no zero-point, thermal or entropy terms and no spin–orbit coupling. They hold for this slab and coverage, and the slab's size wasn't varied for this case."], "values": [{"quantity": "incorporation energy", "definition": "The change in energy as an adatom of Ge and one Ga atom of the top layer swap roles, which is negative where that is favoured. Each adatom is in the lowest place that was found near the site, other than those in which it enters the lattice, which can be lower. No path between the two was calculated.", "eV": {"r²SCAN+rVV10": -0.48, "HSE06-D3(BJ)": -0.52, "rev-vdW-DF2": -0.63, "RPBE": -0.62}, "agreement": "The slab's 3 methods with dispersion agree on the sign, and span 0.15 eV, or 31% of r²SCAN+rVV10's value. RPBE, without dispersion, has the same sign as r²SCAN+rVV10."}], "states": {"about": "All of these are r²SCAN+rVV10's, unless a key names another method. An atom's number is its place in the cell, and a bonded neighbour is any atom within about 1.3 times the sum of the covalent radii, which at a saddle can be a mere contact. A slab's gap and edges are those of the whole thin slab at its k-points, surface states and underside included, so they aren't the material's own. Those points omit Γ, so they can overstate even the slab's gap, and serve only to compare states. The dipole is the whole cell's, and is positive where its positive end is on top.", "each": [{"state": "Ge as an adatom", "formula": "Ga₄₈GeN₄₈H₁₆", "forms_relaxed_by_dft": 3, "bonded_neighbours_Å": {"Ge113": "N14 1.95, Ga2 2.64", "Ga2": "N6 1.90, N22 2.05, N23 2.05, Ge113 2.64"}, "bader_charges_e": {"Ge113": 0.52, "Ga2": 1.15}, "gap_eV": {"r²SCAN+rVV10": 1.19, "HSE06-D3(BJ)": 1.82}, "band_edges_from_the_vacuum_eV": {"r²SCAN+rVV10": {"highest_filled": -4.87, "lowest_empty": -3.68}, "HSE06-D3(BJ)": {"highest_filled": -5.08, "lowest_empty": -3.26}}, "dipole_e_Å": 0.17, "positions_Å": "Ga2 4.77 2.54 14.10; N6 4.77 4.43 13.92; N14 4.77 -0.62 13.94; N22 3.17 1.92 12.97; N23 6.36 1.92 12.97; Ge113 4.77 0.38 15.62"}, {"state": "Ge in the top layer, and the Ga atom that it displaced as an adatom nearby", "formula": "Ga₄₈GeN₄₈H₁₆", "forms_relaxed_by_dft": 5, "bonded_neighbours_Å": {"Ga113": "N14 2.10, Ge2 2.90", "Ge2": "N6 1.85, N22 2.05, N23 2.05, Ga113 2.90"}, "bader_charges_e": {"Ga113": 0.51, "Ge2": 1.15}, "gap_eV": {"r²SCAN+rVV10": 1.7, "HSE06-D3(BJ)": 2.31}, "band_edges_from_the_vacuum_eV": {"r²SCAN+rVV10": {"highest_filled": -5.01, "lowest_empty": -3.31}, "HSE06-D3(BJ)": {"highest_filled": -5.2, "lowest_empty": -2.9}}, "dipole_e_Å": 0.1, "positions_Å": "Ge2 4.77 2.58 14.17; N6 4.77 4.40 13.83; N14 4.77 -0.65 13.93; N22 3.21 1.93 12.99; N23 6.32 1.93 12.99; Ga113 4.77 0.21 15.85"}]}, "run_times": ["relaxations with the learned potential PET-MAD and D3(BJ), 2 runs (113 atoms): 105 to 201 s each on 8 vCPUs (AMD EPYC).", "r²SCAN+rVV10 relaxation in our DFT code, with the learned potential PET-MAD choosing the steps, 8 runs (113 atoms): 87 to 377 s each on 16 vCPUs (AMD EPYC, Intel Xeon).", "r²SCAN+rVV10 single point in our DFT code, with a search for lower electronic states, 8 runs (113 atoms): 117 to 903 s each on 16 vCPUs (AMD EPYC, Intel Xeon).", "rev-vdW-DF2 single point in our DFT code, with a search for lower electronic states, 2 runs (113 atoms): 123 to 133 s each on 16 vCPUs (Intel Xeon).", "RPBE single point in our DFT code, with a search for lower electronic states, 2 runs (113 atoms): 88 to 111 s each on 16 vCPUs (AMD EPYC).", "HSE06-D3(BJ) single point in our DFT code, with a search for lower electronic states, 2 runs (113 atoms): 24 s each on one H200.", "ωB97M-V single point in our DFT code, with a search for lower electronic states (113 atoms): 56 s on one H200."]}